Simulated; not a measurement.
{"series": "The size of F on a site of O in crystals with a gap, at the charge -1", "what_changes": "the host", "about": "These values are gathered from the members' own records, and the series may have further members that aren't given here. A pair of members is compared in the methods that have both. The methods disagree on it if two put it in opposite orders, each by more than any stated margin, and it's otherwise too close to tell if one is within that margin. Signs are counted likewise. A percentage is null where the mean size is within the margin. Agreement between methods doesn't show that they're right.", "quantities": [{"quantity": "the relaxation volume with the Fermi level tied to the valence band's edge, in Å³", "methods_and_checks": ["Plane-wave PAW DFT, from supercells' stresses, with each method on its own lattice. Against measurements, and as a share of their mean size, HSE06 missed the volumes of 12 dopants in Si, Ge, GaAs and diamond by 20% on average, the pressure shifts of 16 levels in Si, Ge, GaAs and InP by 19%, and the traceless dipoles of 6 defects in Si and diamond by 26%, with every clear sign right. Most of those levels' shifts are largely the band's own. No other host was checked, and so no oxide or nitride."], "members": [{"member": "bixbyite Sc2O3", "HSE06": 7.3, "DD-r²SCAN": 6.9, "r²SCAN": 6.8}, {"member": "bixbyite Y2O3", "HSE06": 6.2, "DD-r²SCAN": 5.9, "r²SCAN": 6.0}, {"member": "hexagonal La2O3", "HSE06": 8.0, "DD-r²SCAN": 6.4, "r²SCAN": 5.5}, {"member": "monoclinic HfO2", "HSE06": 4.2, "DD-r²SCAN": 5.8, "r²SCAN": 5.0, "HSEsol": 6.3}, {"member": "orthorhombic Si2N2O", "HSE06": -3.7, "DD-r²SCAN": -3.5, "r²SCAN": -2.7}, {"member": "polar Hf0.5Zr0.5O2 with its cations ordered", "HSE06": 4.7, "DD-r²SCAN": 4.4, "r²SCAN": 4.7}, {"member": "polar orthorhombic HfO2", "HSE06": 4.5, "DD-r²SCAN": 4.3, "r²SCAN": 4.5}, {"member": "quartz-type GeO2", "HSE06": 0.6, "DD-r²SCAN": 1.1, "r²SCAN": 2.0}, {"member": "wurtzite BeO", "HSE06": 9.0, "DD-r²SCAN": 8.8, "r²SCAN": 9.0}, {"member": "zircon-type HfSiO4", "note": "The search had doubts of its own about this state, such as a rearranged host or a poor fit to a point charge.", "HSE06": 5.0, "DD-r²SCAN": 4.7, "r²SCAN": 4.9}, {"member": "α-Al2O3", "HSE06": 7.6, "DD-r²SCAN": 7.2, "r²SCAN": 7.6}, {"member": "α-quartz", "note": "This volume may depend on the supercell."}, {"member": "θ-Al2O3", "HSE06": 6.6, "DD-r²SCAN": 6.3, "r²SCAN": 6.7}]}]}